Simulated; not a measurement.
{"material": "I4/mcm Ta₂Si(112) on R-3m Al₄C₃(0001)", "family": "metals on semiconductors and insulators", "design": {"substrate": "Al4C3", "film": "Ta2Si", "fit": 1}, "method": "One abrupt interface between two stoichiometric slabs in vacuum, at 0 K, with the film strained to the substrate. Indices are on the axes of each space group's standard setting. Each crystal was relaxed beforehand in r²SCAN+rVV10 in VASP. The learned potential PET-MAD ranked its faces and endings, and with D3 chose the arrangement, and but for magnetic metals and some other magnets set the film's thinning and inner displacements and each slab's far face, which DFT holds as they are. r²SCAN+rVV10 in our DFT code (PAW, 480 eV, dipole correction) relaxed up to 6 Å on each side of the interface, and the same atoms of each slab alone, for up to three pairs of endings. The values are those of the pair with the highest work of separation less the cost of its two cuts, which is the potential's less what the bare slabs gain in DFT. Band edges are those of the unstrained bulk crystals in HSE06, plus any spin–orbit shift from r²SCAN in VASP, lined up by the atoms' potentials in each slab's middle, and followed to the interface along any field there.", "check_against_measurements": {"summary": "The barriers were compared with published measurements on 249 pairs, whatever face was measured and with a pair's two barriers related by its measured gap, and were 0.45 eV off for electrons and 0.53 for holes (root mean square), with the largest misses on wide gaps. Their differences between two substrates under one metal beat predicting none, though for electrons only narrowly without the gaps of over 5 eV, but those between two metals on one substrate didn't: they were 0.44 eV off against 0.38, though 70% of those measured at 0.2 eV or more had the right sign. The works were compared with those of 62 pairs, mostly from liquid drops on ceramics or glass and then raised by 28% (the median by which the solid metals' calculated surface energies exceed their liquids' measured surface tensions), and were 0.76 J/m² too high on average, most of all on nitrides, SiC and diamond, and their differences were worse than predicting none (1.04 against 0.54 J/m²). The dipole is unchecked. Where two metals' barriers were calculated to differ by 0.65 eV or more, the measured difference was typically a third of that, so a ranking of metals is the calculation's, and may not hold in real contacts. The 25 electron barriers that were calculated at 0.6 eV or less, with 1.5 eV or more for holes, were 0.5 eV too low on average. About a fifth of the library was added after this comparison: most of its magnets, ordered alloys and semimetals, every crystal of over 24 atoms, and those with Pr, Nd or a noble gas. Eleven electron barriers with those metals, seven of them Cr's, were then 0.77 eV off, or 0.43 without Cr on BN, which was 2.2 eV too low. Three more were stopped unfinished.", "properties": {"electron barrier": {"bar": "missed, with an error in a change of substrate of 0.63 eV, against a bar of 0.40 and 1.31 for predicting no change", "least_change_taken_as_resolved": "0.65 eV"}, "hole barrier": {"bar": "missed, with an error in a change of substrate of 0.80 eV, against a bar of 0.40 and 1.71 for predicting no change", "least_change_taken_as_resolved": "0.8 eV"}}, "failed": {"a barrier's change between two metals on one substrate": "an error of 0.44 eV, against a bar of 0.40 and 0.38 for predicting no change", "work of separation": "an error in a change of 1.04 J/m², against a bar of 0.45 and 0.54 for predicting no change"}}, "known_limit": "Against measurements of liquid metals on crystals with a gap, this method's works of separation did worse than predicting no change. They are those of ideal, clean faces, and can be many times the measured ones, above all on diamond, SiC and nitrides. Our DFT code often warns that a k-mesh, which is shifted off Γ, lacks the crystal's symmetry. For 107 bulk crystals with that warning, the HSE06 gaps were within 0.1 eV of VASP's. Its effect on the slabs is untested.", "warnings": ["Nothing tests how far the two crystals would react in time, or whether this interface could be grown. Other faces, endings or oxygen contents can give very different values."], "substrate": {"formula": "Al4C3", "space_group": "R-3m", "lattice_lengths_A": [3.33, 3.33, 24.898], "face": "(0001)", "cells_in_the_ending": 1, "outer_planes_before_relaxing": "Al, C at 0.3 Å, Al at 2.2 Å", "on_the_relaxed_bare_face": "each element's outermost atom lies at a depth of 0.0 Å for Al and 0.2 Å for C", "hse06_gap_eV": 2.14, "r2scan_rvv10_gap_without_spin_orbit_coupling_eV": 1.67, "spin_orbit_coupling_included": false, "bare_ionisation_energy_eV": 4.65, "bare_electron_affinity_eV": 2.51}, "film": {"formula": "Ta2Si", "space_group": "I4/mcm", "lattice_lengths_A": [6.152, 6.152, 5.042], "face": "(112)", "cells_in_the_ending": 1, "outer_planes_before_relaxing": "Ta, Ta₂Si₂ at 0.7 Å, Ta at 1.4 Å, Ta at 2.2 Å", "on_the_relaxed_bare_face": "each element's outermost atom lies at a depth of 0.0 Å for Ta and 0.1 Å for Si", "note": "The lattice lengths are the unstrained crystal's, and the bare levels the strained film's.", "bare_work_function_eV": 4.11}, "fit": "2 cells of Ta₂Si(112) on 9 of Al₄C₃(0001), with [1-31] along [1-210], in 86.5 Å² and 261 atoms; the film is strained by −0.5% and −0.7% in the plane and +0.5% along its normal", "values": {"electron_barrier_eV": 0.72, "hole_barrier_eV": 1.42, "work_of_separation_J_per_m2": 2.11, "shortest_distance_across_A": 2.2, "interface_dipole_eV": 0.88}, "standard_errors": {}, "definitions": {"electron_barrier_eV": "The substrate's conduction edge less the Fermi level.", "hole_barrier_eV": "The Fermi level less the substrate's valence edge.", "work_of_separation_J_per_m2": "The energy to part the interface into two relaxed slabs, with the film still strained.", "shortest_distance_across_A": "The shortest distance between an atom of the substrate and one of the film.", "interface_dipole_eV": "How far joining raises the film's levels against the substrate's, from where a common vacuum level puts them."}, "search": ["the learned potential PET-MAD, with D3's dispersion, relaxed 48 placings of 3 pairs of endings, and has a work of separation of 2.33 J/m² for this one", "Al₄C₃ ends, before relaxing and in one cell of its face, in Al, C at 0.3 Å, Al at 2.2 Å", "Ta₂Si ends, before relaxing and in one cell of its face, in Ta, Ta₂Si₂ at 0.7 Å, Ta at 1.4 Å, Ta at 2.2 Å"], "other_endings": ["in the same DFT with Ta₂Si ending in Ta, Ta at 0.8 Å, Ta₂Si₂ at 1.5 Å, Ta at 2.2 Å, which ranks 0.18 J/m² behind: electron barrier 0.37 eV, hole barrier 1.78 eV, dipole +0.91 eV and work of separation 2.08 J/m², with a bare work function of 3.78 eV for Ta₂Si and Ta–C nearest across (its joined cell's furthest atom, of Al, moved 1.11 Å)", "in the same DFT with Ta₂Si ending in Ta₂Si₂, Ta at 0.7 Å, Ta at 1.5 Å, Ta₂Si₂ at 2.2 Å, which ranks 0.63 J/m² behind: electron barrier 0.86 eV, hole barrier 1.28 eV, dipole +0.79 eV and work of separation 1.63 J/m², with a bare work function of 4.16 eV for Ta₂Si and Ta–C nearest across (its joined cell's furthest atom, of Al, moved 0.39 Å)"], "bonding": "shortest distance across 2.20 Å (Ta–C, the film's atom first); contacts within 1.17 times their covalent radii and 0.7 Å of both atoms' shortest: Ta–C 8.1 per nm² at 2.20–2.84 Å, Si–Al 3.5 per nm² at 2.53–2.67 Å, Ta–Al 18.5 per nm² at 2.55–3.38 Å", "structure": {"cell_A": [[9.991, 0.0, 0.0], [-4.996, 8.653, 0.0], [0.0, 0.0, 50.4]], "symbols": "Al C Al C Al C Al Al C Al C Al C Al Al C Al C Al C Al Al C Al C Al C Al Al C Al C Al C Al Al C Al C Al C Al Al C Al C Al C Al Al C Al C Al C Al Al C Al C Al C Al Al C Al C Al C Al Al C Al C Al C Al Al C Al C Al C Al Al C Al C Al C Al Al C Al C Al C Al Al C Al C Al C Al Al C Al C Al C Al Al C Al C Al C Al Al C Al C Al C Al Al C Al C Al C Al Al C Al C Al C Al Al C Al C Al C Al Al C Al C Al C Al Al C Al C Al C Al Al C Al C Al C Al Al C Al C Al C Al Al C Al C Al C Al Al C Al C Al C Al Ta Ta Ta Si Si Ta Ta Ta Ta Si Si Ta Ta Ta Ta Si Si Ta Ta Ta Ta Si Si Ta Ta Ta Ta Si Si Ta Ta Ta Ta Si Si Ta Ta Ta Ta Si Si Ta Ta Ta Ta Si Si Ta Ta Ta Ta Si Si Ta Ta Ta Ta Si Si Ta Ta Ta Ta Si Si Ta Ta Ta Ta Si Si Ta", "substrate_atoms": 189, "positions_from_the_learned_potential_A": [[-0.0, 1.92, 6.97], [4.99, 8.65, 7.21], [5.0, 8.65, 9.15], [-0.0, 1.92, 10.16], [1.67, 0.96, 11.14], [1.67, 0.96, 13.05], [-0.0, 1.92, 13.39], [1.67, 0.96, 15.21], [0.0, 1.92, 15.54], [0.0, 1.92, 17.46], [1.67, 0.96, 18.45], [1.67, 2.88, 19.44], [1.67, 2.88, 21.35], [1.67, 0.96, 21.69], [3.33, 0.0, 23.51], [1.67, 0.96, 23.84], [1.68, 1.02, 25.75], [0.0, 0.03, 26.73], [0.03, 1.89, 27.83], [-0.04, 1.86, 29.87], [8.27, 2.95, 29.94], [-1.67, 4.8, 6.97], [8.32, 2.88, 7.21], [8.33, 2.88, 9.15], [-1.67, 4.8, 10.16], [0.0, 3.84, 11.14], [-0.0, 3.85, 13.05], [-1.67, 4.81, 13.39], [-0.0, 3.85, 15.21], [-1.67, 4.81, 15.54], [-1.67, 4.81, 17.46], [-0.0, 3.85, 18.45], [-0.0, 5.77, 19.44], [-0.0, 5.77, 21.35], [-0.0, 3.85, 21.69], [1.67, 2.88, 23.51], [0.0, 3.85, 23.84], [-0.01, 3.83, 25.76], [-1.63, 2.88, 26.78], [-1.67, 4.8, 27.71], [-1.69, 4.83, 29.65], [-3.27, 5.92, 29.8], [-3.33, 7.69, 6.97], [6.66, 5.76, 7.21], [6.66, 5.76, 9.15], [-3.33, 7.69, 10.16], [-1.66, 6.73, 11.14], [-1.67, 6.73, 13.05], [-3.33, 7.69, 13.39], [-1.67, 6.73, 15.21], [-3.33, 7.69, 15.54], [-3.33, 7.69, 17.46], [-1.67, 6.73, 18.45], [-1.67, 8.65, 19.44], [-1.67, 8.65, 21.35], [-1.67, 6.73, 21.69], [-0.0, 5.77, 23.51], [-1.67, 6.73, 23.84], [-1.68, 6.69, 25.72], [6.66, 5.77, 26.75], [-3.3, 7.76, 27.63], [-3.27, 7.81, 29.51], [5.02, 8.51, 29.9], [3.33, 1.92, 6.97], [-1.67, 8.65, 7.21], [-1.66, 8.65, 9.15], [3.33, 1.92, 10.16], [5.0, 0.96, 11.14], [5.0, 0.96, 13.05], [3.33, 1.92, 13.39], [5.0, 0.96, 15.21], [3.33, 1.92, 15.54], [3.33, 1.92, 17.46], [5.0, 0.96, 18.45], [5.0, 2.88, 19.44], [5.0, 2.88, 21.35], [5.0, 0.96, 21.69], [6.66, 0.0, 23.51], [5.0, 0.96, 23.84], [4.96, 0.97, 25.76], [3.33, 0.04, 26.73], [3.33, 1.93, 27.89], [3.36, 1.99, 29.86], [1.61, 3.0, 30.23], [1.66, 4.8, 6.97], [1.66, 2.88, 7.21], [1.67, 2.88, 9.15], [1.67, 4.8, 10.16], [3.33, 3.84, 11.14], [3.33, 3.85, 13.05], [1.67, 4.81, 13.39], [3.33, 3.85, 15.21], [1.67, 4.81, 15.54], [1.67, 4.81, 17.46], [3.33, 3.85, 18.45], [3.33, 5.77, 19.44], [3.33, 5.77, 21.35], [3.33, 3.85, 21.69], [5.0, 2.88, 23.51], [3.33, 3.85, 23.84], [3.35, 3.82, 25.76], [1.67, 2.87, 26.83], [1.69, 4.8, 27.7], [1.67, 4.86, 29.6], [-0.02, 5.71, 29.83], [-0.0, 7.69, 6.97], [-0.0, 5.76, 7.21], [0.0, 5.76, 9.15], [-0.0, 7.69, 10.16], [1.67, 6.73, 11.14], [1.67, 6.73, 13.05], [-0.0, 7.69, 13.39], [1.67, 6.73, 15.21], [0.0, 7.69, 15.54], [0.0, 7.69, 17.46], [1.67, 6.73, 18.45], [1.67, 8.65, 19.44], [1.67, 8.65, 21.35], [1.67, 6.73, 21.69], [3.33, 5.77, 23.51], [1.67, 6.73, 23.84], [1.64, 6.74, 25.74], [-0.03, 5.75, 26.73], [-0.14, 7.63, 27.67], [-0.13, 7.62, 29.6], [-1.67, 8.65, 30.28], [6.66, 1.92, 6.97], [1.66, 8.65, 7.21], [1.67, 8.65, 9.15], [6.66, 1.92, 10.16], [8.33, 0.96, 11.14], [8.33, 0.96, 13.05], [6.66, 1.92, 13.39], [8.33, 0.96, 15.21], [6.66, 1.92, 15.54], [6.66, 1.92, 17.46], [8.33, 0.96, 18.45], [8.33, 2.88, 19.44], [8.33, 2.88, 21.35], [8.33, 0.96, 21.69], [9.99, 0.0, 23.51], [8.33, 0.96, 23.84], [8.37, 0.98, 25.74], [1.64, 8.64, 26.77], [6.69, 1.94, 27.65], [6.74, 1.84, 29.56], [5.16, 2.83, 30.09], [4.99, 4.8, 6.97], [4.99, 2.88, 7.21], [5.0, 2.88, 9.15], [5.0, 4.8, 10.16], [6.66, 3.84, 11.14], [6.66, 3.85, 13.05], [5.0, 4.81, 13.39], [6.66, 3.85, 15.21], [5.0, 4.81, 15.54], [5.0, 4.81, 17.46], [6.66, 3.85, 18.45], [6.66, 5.77, 19.44], [6.66, 5.77, 21.35], [6.66, 3.85, 21.69], [8.33, 2.88, 23.51], [6.66, 3.85, 23.84], [6.65, 3.87, 25.74], [5.0, 2.89, 26.79], [4.99, 4.8, 27.73], [5.04, 4.86, 29.67], [3.3, 5.88, 29.98], [3.33, 7.69, 6.97], [3.33, 5.76, 7.21], [3.33, 5.76, 9.15], [3.33, 7.69, 10.16], [5.0, 6.73, 11.14], [5.0, 6.73, 13.05], [3.33, 7.69, 13.39], [5.0, 6.73, 15.21], [3.33, 7.69, 15.54], [3.33, 7.69, 17.46], [5.0, 6.73, 18.45], [5.0, 8.65, 19.44], [5.0, 8.65, 21.35], [5.0, 6.73, 21.69], [6.66, 5.77, 23.51], [5.0, 6.73, 23.84], [4.99, 6.72, 25.74], [3.34, 5.78, 26.75], [3.35, 7.71, 27.66], [3.26, 7.78, 29.59], [1.48, 8.57, 29.52], [-0.31, 5.91, 43.43], [4.16, 4.01, 42.9], [6.6, 5.42, 42.9], [4.76, 1.52, 43.28], [-1.54, 3.65, 43.28], [0.96, 3.72, 42.3], [6.55, 2.69, 41.72], [-1.53, 5.21, 40.9], [0.91, 6.62, 40.89], [-0.97, 2.69, 40.87], [5.31, 0.55, 40.87], [5.34, 4.77, 40.18], [0.91, 3.81, 39.4], [5.36, 2.02, 38.71], [7.74, 3.38, 38.71], [3.42, 3.78, 38.71], [-2.82, 5.94, 38.72], [-0.32, 5.88, 38.01], [5.28, 4.96, 37.27], [-0.28, 3.11, 36.55], [2.1, 4.49, 36.55], [-2.21, 4.89, 36.55], [4.03, 2.72, 36.56], [6.56, 2.69, 35.88], [-0.39, 6.08, 35.03], [4.04, 4.23, 34.43], [6.46, 5.63, 34.41], [4.64, 1.64, 34.4], [-1.6, 3.87, 34.41], [0.93, 3.79, 33.63], [6.48, 2.8, 32.99], [-1.69, 5.26, 32.11], [0.79, 6.76, 32.17], [-1.0, 2.83, 32.33], [5.42, 0.63, 32.15], [5.22, 4.91, 31.81], [2.19, 1.59, 43.43], [1.66, 8.34, 42.9], [9.09, 1.09, 42.9], [2.27, 5.84, 43.28], [-4.03, 7.97, 43.28], [-1.54, 8.04, 42.3], [4.05, 7.02, 41.72], [0.97, 0.88, 40.9], [3.41, 2.3, 40.89], [-3.46, 7.02, 40.87], [2.81, 4.87, 40.87], [7.84, 0.45, 40.18], [-1.59, 8.13, 39.4], [2.86, 6.34, 38.71], [5.24, 7.71, 38.71], [0.92, 8.1, 38.71], [-0.32, 1.61, 38.72], [2.18, 1.56, 38.01], [7.78, 0.63, 37.27], [-2.77, 7.44, 36.54], [4.61, 0.15, 36.53], [0.29, 0.55, 36.55], [1.54, 7.05, 36.54], [4.05, 7.02, 35.86], [2.12, 1.71, 35.07], [1.58, 8.53, 34.38], [8.96, 1.28, 34.43], [2.13, 5.99, 34.37], [-4.08, 8.16, 34.37], [-1.56, 8.14, 33.48], [3.97, 7.14, 32.93], [0.87, 1.06, 32.26], [3.43, 2.3, 32.16], [-3.51, 7.12, 32.09], [2.71, 4.85, 32.21], [7.97, 0.69, 31.48]], "relaxed_positions_A": [[-0.0, 1.92, 6.97], [4.99, 8.65, 7.21], [5.0, 8.65, 9.15], [0.0, 1.92, 10.16], [1.67, 0.96, 11.14], [1.67, 0.96, 13.05], [0.0, 1.92, 13.39], [1.67, 0.96, 15.21], [0.0, 1.92, 15.54], [0.0, 1.92, 17.46], [1.67, 0.96, 18.45], [1.67, 2.88, 19.44], [1.67, 2.88, 21.35], [1.67, 0.96, 21.69], [3.33, 0.0, 23.51], [1.67, 0.96, 23.84], [1.69, 1.01, 25.76], [-0.01, 0.01, 26.72], [0.03, 1.88, 27.85], [-0.04, 1.84, 29.86], [8.26, 2.92, 30.0], [-1.67, 4.8, 6.97], [8.32, 2.88, 7.21], [8.33, 2.88, 9.15], [-1.67, 4.8, 10.16], [0.0, 3.84, 11.14], [0.0, 3.85, 13.05], [-1.67, 4.81, 13.39], [0.0, 3.85, 15.21], [-1.67, 4.81, 15.54], [-1.67, 4.81, 17.46], [0.0, 3.85, 18.45], [0.0, 5.77, 19.44], [0.0, 5.77, 21.35], [0.0, 3.85, 21.69], [1.67, 2.88, 23.51], [0.0, 3.85, 23.84], [-0.02, 3.82, 25.77], [-1.64, 2.89, 26.78], [-1.66, 4.81, 27.77], [-1.68, 4.83, 29.73], [-3.29, 5.9, 29.87], [-3.33, 7.69, 6.97], [6.66, 5.76, 7.21], [6.66, 5.76, 9.15], [-3.33, 7.69, 10.16], [-1.66, 6.73, 11.14], [-1.67, 6.73, 13.05], [-3.33, 7.69, 13.39], [-1.67, 6.73, 15.21], [-3.33, 7.69, 15.54], [-3.33, 7.69, 17.46], [-1.67, 6.73, 18.45], [-1.67, 8.65, 19.44], [-1.67, 8.65, 21.35], [-1.67, 6.73, 21.69], [0.0, 5.77, 23.51], [-1.67, 6.73, 23.84], [-1.67, 6.68, 25.73], [6.67, 5.76, 26.73], [-3.31, 7.74, 27.64], [-3.29, 7.78, 29.5], [5.02, 8.49, 29.94], [3.33, 1.92, 6.97], [-1.67, 8.65, 7.21], [-1.66, 8.65, 9.15], [3.33, 1.92, 10.16], [5.0, 0.96, 11.14], [5.0, 0.96, 13.05], [3.33, 1.92, 13.39], [5.0, 0.96, 15.21], [3.33, 1.92, 15.54], [3.33, 1.92, 17.46], [5.0, 0.96, 18.45], [5.0, 2.88, 19.44], [5.0, 2.88, 21.35], [5.0, 0.96, 21.69], [6.66, 0.0, 23.51], [5.0, 0.96, 23.84], [4.97, 0.96, 25.76], [3.34, 0.03, 26.73], [3.32, 1.93, 27.93], [3.35, 1.97, 29.91], [1.6, 2.97, 30.25], [1.66, 4.8, 6.97], [1.66, 2.88, 7.21], [1.67, 2.88, 9.15], [1.67, 4.8, 10.16], [3.33, 3.84, 11.14], [3.33, 3.85, 13.05], [1.67, 4.81, 13.39], [3.33, 3.85, 15.21], [1.67, 4.81, 15.54], [1.67, 4.81, 17.46], [3.33, 3.85, 18.45], [3.33, 5.77, 19.44], [3.33, 5.77, 21.35], [3.33, 3.85, 21.69], [5.0, 2.88, 23.51], [3.33, 3.85, 23.84], [3.36, 3.81, 25.77], [1.68, 2.86, 26.79], [1.69, 4.79, 27.68], [1.68, 4.79, 29.56], [0.04, 5.69, 29.93], [-0.0, 7.69, 6.97], [-0.0, 5.76, 7.21], [0.0, 5.76, 9.15], [0.0, 7.69, 10.16], [1.67, 6.73, 11.14], [1.67, 6.73, 13.05], [0.0, 7.69, 13.39], [1.67, 6.73, 15.21], [0.0, 7.69, 15.54], [0.0, 7.69, 17.46], [1.67, 6.73, 18.45], [1.67, 8.65, 19.44], [1.67, 8.65, 21.35], [1.67, 6.73, 21.69], [3.33, 5.77, 23.51], [1.67, 6.73, 23.84], [1.65, 6.75, 25.75], [-0.03, 5.75, 26.71], [-0.12, 7.63, 27.71], [-0.15, 7.59, 29.63], [-1.71, 8.61, 30.3], [6.66, 1.92, 6.97], [1.66, 8.65, 7.21], [1.67, 8.65, 9.15], [6.66, 1.92, 10.16], [8.33, 0.96, 11.14], [8.33, 0.96, 13.05], [6.66, 1.92, 13.39], [8.33, 0.96, 15.21], [6.66, 1.92, 15.54], [6.66, 1.92, 17.46], [8.33, 0.96, 18.45], [8.33, 2.88, 19.44], [8.33, 2.88, 21.35], [8.33, 0.96, 21.69], [9.99, 0.0, 23.51], [8.33, 0.96, 23.84], [8.36, 0.97, 25.75], [1.64, 8.64, 26.72], [6.68, 1.91, 27.69], [6.72, 1.82, 29.59], [5.13, 2.85, 30.12], [4.99, 4.8, 6.97], [4.99, 2.88, 7.21], [5.0, 2.88, 9.15], [5.0, 4.8, 10.16], [6.66, 3.84, 11.14], [6.66, 3.85, 13.05], [5.0, 4.81, 13.39], [6.66, 3.85, 15.21], [5.0, 4.81, 15.54], [5.0, 4.81, 17.46], [6.66, 3.85, 18.45], [6.66, 5.77, 19.44], [6.66, 5.77, 21.35], [6.66, 3.85, 21.69], [8.33, 2.88, 23.51], [6.66, 3.85, 23.84], [6.66, 3.87, 25.76], [5.0, 2.89, 26.78], [4.99, 4.8, 27.77], [5.04, 4.85, 29.7], [3.27, 5.83, 30.03], [3.33, 7.69, 6.97], [3.33, 5.76, 7.21], [3.33, 5.76, 9.15], [3.33, 7.69, 10.16], [5.0, 6.73, 11.14], [5.0, 6.73, 13.05], [3.33, 7.69, 13.39], [5.0, 6.73, 15.21], [3.33, 7.69, 15.54], [3.33, 7.69, 17.46], [5.0, 6.73, 18.45], [5.0, 8.65, 19.44], [5.0, 8.65, 21.35], [5.0, 6.73, 21.69], [6.66, 5.77, 23.51], [5.0, 6.73, 23.84], [4.98, 6.71, 25.75], [3.35, 5.77, 26.74], [3.32, 7.71, 27.7], [3.25, 7.76, 29.63], [1.46, 8.55, 29.68], [-0.33, 5.97, 43.59], [4.14, 4.07, 43.06], [6.57, 5.47, 43.06], [4.74, 1.58, 43.44], [-1.56, 3.71, 43.44], [0.94, 3.77, 42.46], [6.52, 2.75, 41.88], [-1.55, 5.27, 41.06], [0.89, 6.68, 41.05], [-0.99, 2.75, 41.03], [5.28, 0.6, 41.03], [5.32, 4.83, 40.34], [0.88, 3.87, 39.56], [5.34, 2.07, 38.87], [7.71, 3.44, 38.87], [3.39, 3.84, 38.87], [-2.84, 6.0, 38.88], [-0.34, 5.94, 38.17], [5.25, 5.01, 37.43], [-0.33, 3.13, 36.69], [2.12, 4.56, 36.71], [-2.22, 4.94, 36.69], [4.01, 2.77, 36.7], [6.53, 2.78, 35.98], [-0.39, 6.08, 35.16], [4.03, 4.24, 34.54], [6.49, 5.66, 34.53], [4.63, 1.67, 34.48], [-1.59, 3.89, 34.5], [0.92, 3.81, 33.73], [6.49, 2.83, 33.09], [-1.72, 5.25, 32.15], [0.75, 6.79, 32.37], [-1.01, 2.83, 32.42], [5.43, 0.67, 32.25], [5.2, 4.91, 31.89], [2.16, 1.64, 43.59], [1.64, 8.4, 43.06], [9.07, 1.15, 43.06], [2.24, 5.9, 43.44], [-4.06, 8.03, 43.44], [-1.56, 8.1, 42.46], [4.02, 7.08, 41.88], [0.94, 0.94, 41.06], [3.39, 2.36, 41.05], [-3.49, 7.08, 41.03], [2.78, 4.93, 41.03], [7.82, 0.5, 40.34], [-1.62, 8.19, 39.56], [2.84, 6.4, 38.87], [5.21, 7.77, 38.87], [0.9, 8.16, 38.87], [-0.34, 1.67, 38.88], [2.16, 1.62, 38.17], [7.75, 0.69, 37.43], [-2.82, 7.47, 36.7], [4.63, 0.24, 36.68], [0.27, 0.59, 36.69], [1.51, 7.1, 36.69], [4.02, 7.08, 35.95], [2.12, 1.72, 35.2], [1.55, 8.53, 34.5], [8.98, 1.31, 34.55], [2.13, 5.99, 34.5], [-4.07, 8.18, 34.49], [-1.58, 8.17, 33.55], [3.97, 7.16, 33.06], [0.85, 1.04, 32.38], [3.43, 2.35, 32.22], [-3.53, 7.11, 32.24], [2.7, 4.9, 32.31], [7.99, 0.69, 31.56]], "largest_force_eV_per_A": 0.073}, "run_times": ["structure search with the learned potential PET-MAD and D3 (261 atoms): 768 s on 16 vCPUs (AMD EPYC).", "r²SCAN+rVV10 potentials and edges of a bulk crystal in our DFT code (7 atoms): 5 s on 16 vCPUs (AMD EPYC).", "HSE06 band edges of a bulk crystal in our DFT code (7 atoms): 17 s on 16 vCPUs (AMD EPYC).", "r²SCAN+rVV10 relaxation of a slab in our DFT code, 7 runs (72 to 261 atoms): 87 to 1,209 s each on 16 vCPUs (Intel Xeon).", "r²SCAN+rVV10 single point of a slab in our DFT code, 3 runs (261 atoms): 413 to 431 s each on 60 vCPUs (Intel Xeon).", "r²SCAN+rVV10 single point of a slab in our DFT code, 4 runs (72 to 189 atoms): 105 to 270 s each on 16 vCPUs (Intel Xeon)."]}